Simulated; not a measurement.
{"property": "segregation of a dopant, solute or vacancy to a planar fault", "host": "Mo", "host_structure": "bcc", "fault": "top of the slip by 1/2[1 1 -1] on (1 1 2)", "guest": "Hf on a site of Mo", "series": ["Guests on sites of Mo at the top of the slip by 1/2[1 1 -1] on (1 1 2) in bcc Mo"], "definition": "A segregation energy is that of the cell with the guest at a site, less that with it at the reference, 11.0 Å from the fault's middle. A negative one means that the fault binds the guest. The crystal has slipped by 0.43 of the vector, where its energy is highest, so a negative one lowers the barrier to slip.", "method": "r²SCAN, with plane waves and PAW, in a fixed periodic cell of 102 sites, in which the faults lie 22 Å apart and the guest 8.9 Å from its images. The learned potential PET-MAD, which knows no charge, relaxed 15 starts, with the guest or its neighbours pushed off each site. r²SCAN relaxed every atom, from each ideal site, keeping each start's symmetry, with each atomic plane's centre held sideways. The plane waves faded out smoothly about a cutoff of 450 eV, with Gaussian smearing of 0.2 eV, and energies are taken to zero width. It was relaxed on 4×4×1 k-points, and its energy is on 7×7×2. The DFT code's search for lower electronic states ran on each final structure, on the coarser mesh, and included magnetic ones. PBEsol and RPBE repeated the main sites as single points on r²SCAN's structures, at 300 and 300 eV. The structures were scaled by 0.993 for PBEsol and 1.008 for RPBE, which brings the pure host to that functional's own volume. There is no spin–orbit coupling, and no vibration or temperature. Neighbours are listed out to 3.33 Å, or to 1.22 times the nearest one's distance if that is more.", "known_errors": "These segregation energies haven't been checked against measurements. Wider or longer cells, or denser k-meshes, moved the energies of ten substitutional solutes in nonmagnetic elemental metals by 0.005 eV (5%) on average, and at most by 0.02. Larger cells weren't tried in compounds. A search with three times the starts and no symmetry changed one of 13 cases drawn at random, none of them an interstitial, by over 0.01 eV. That was Ni in TiN, by 0.06, which can leave its site in several directions. A metal's expansion is an estimate, corrected by the finer mesh's stress and a guessed stiffness, and can differ by 0.05 Å from its relaxed structure's.", "segregation_energy_on_the_site_nearest_the_fault's_middle_eV": {"r2SCAN": -0.203, "PBEsol": -0.146, "RPBE": -0.175}, "agreement": "The methods agree on the sign. They span 0.057, or 33% of their mean size.", "sites": [{"height_ang": -0.75, "segregation_energy_eV": {"r2SCAN": -0.203, "PBEsol": -0.146, "RPBE": -0.175}, "r2SCAN": {"without_the_guest": {"neighbours_ang": "2 Mo at 2.701, 3 Mo at 2.724, 2 Mo at 2.729, 1 Mo at 2.857, 3 Mo at 3.147", "bader_charge_e": -0.03}, "neighbours_ang": "2 Mo at 2.782, 2 Mo at 2.812, 1 Mo at 2.821, 1 Mo at 2.845, 1 Mo at 2.897, 1 Mo at 2.917, 2 Mo at 3.183, 1 Mo at 3.221, 1 Mo at 3.394", "move_off_the_site_ang": 0.09, "bader_charge_e": 1.17, "segregation_on_the_coarser_mesh_eV": -0.185}}, {"height_ang": -2.03, "segregation_energy_eV": {"r2SCAN": -0.059, "PBEsol": -0.021, "RPBE": -0.044}, "r2SCAN": {"without_the_guest": {"neighbours_ang": "1 Mo at 2.715, 4 Mo at 2.727, 2 Mo at 2.730, 1 Mo at 2.857, 1 Mo at 3.139, 4 Mo at 3.150", "bader_charge_e": 0.02}, "neighbours_ang": "1 Mo at 2.775, 2 Mo at 2.794, 2 Mo at 2.805, 1 Mo at 2.809, 1 Mo at 2.827, 1 Mo at 2.858, 2 Mo at 3.135, 1 Mo at 3.179, 2 Mo at 3.192", "move_off_the_site_ang": 0.06, "bader_charge_e": 1.19, "segregation_on_the_coarser_mesh_eV": -0.054}}, {"height_ang": -3.32, "segregation_energy_eV": {"r2SCAN": 0.078}, "r2SCAN": {"without_the_guest": {"neighbours_ang": "1 Mo at 2.715, 3 Mo at 2.722, 4 Mo at 2.730, 1 Mo at 3.139, 3 Mo at 3.145, 2 Mo at 3.152", "bader_charge_e": 0.01}, "neighbours_ang": "6 Mo at 2.776, 1 Mo at 2.780, 1 Mo at 2.788, 3 Mo at 3.158, 3 Mo at 3.162", "move_off_the_site_ang": 0.01, "bader_charge_e": 1.17, "segregation_on_the_coarser_mesh_eV": 0.08}}, {"height_ang": -9.74, "segregation_energy_eV": {"r2SCAN": -0.024}, "r2SCAN": {"without_the_guest": {"neighbours_ang": "7 Mo at 2.728, 1 Mo at 2.732, 5 Mo at 3.150, 1 Mo at 3.154", "bader_charge_e": 0.0}, "neighbours_ang": "3 Mo at 2.776, 5 Mo at 2.780, 5 Mo at 3.163, 1 Mo at 3.168", "move_off_the_site_ang": 0.0, "bader_charge_e": 1.18, "segregation_on_the_coarser_mesh_eV": -0.037}}, {"height_ang": -11.03, "role": "the reference", "stands_at_eV": 0.0, "r2SCAN": {"without_the_guest": {"neighbours_ang": "8 Mo at 2.729, 6 Mo at 3.150", "bader_charge_e": 0.0}, "neighbours_ang": "8 Mo at 2.777, 6 Mo at 3.164", "move_off_the_site_ang": 0.0, "bader_charge_e": 1.18}}], "relaxation_volume_at_the_reference_from_the_cell's_pressure_r2SCAN_ang3": 4.1, "clean_fault_r2SCAN": {"energy_mJ_per_m2": 1591, "expansion_along_the_normal_ang": 0.18, "volume_for_each_site_ang3": 15.77}, "perfect_crystal_r2SCAN": {"space_group": "Im-3m (229)", "unstrained_cell_to_which_the_indices_refer": {"a_ang": 3.151, "b_ang": 3.151, "c_ang": 3.151, "alpha": 90.0, "beta": 90.0, "gamma": 90.0}, "bulk_modulus_at_fixed_shape_and_sites_GPa": 272}, "structures_r2SCAN": {"about": "The atoms are those nearest the guest, in Å from it, with z along the fault's normal.", "cell_ang": [[0.0, -8.912, 0.0], [8.186, 4.456, 0.0], [0.646, -2.228, 22.051]], "at_a_height_of_-0.75_ang": ["Hf 0.000 0.000 0.000", "Mo -0.279 2.354 1.457", "Mo -0.278 -2.352 1.461", "Mo -0.932 -2.256 -1.395", "Mo -0.931 2.257 -1.397", "Mo 0.913 0.000 -2.669", "Mo 0.631 0.002 2.774", "Mo 2.896 0.004 -0.089", "Mo -2.916 0.000 -0.098", "Mo 1.821 -2.216 -1.376", "Mo 1.821 2.219 -1.377", "Mo -1.832 0.001 -2.649", "Mo -2.066 0.001 2.693", "Mo 2.446 -2.221 1.416", "Mo 2.451 2.225 1.416", "Mo -2.985 2.235 1.418", "Mo -2.989 -2.234 1.418", "Mo 3.359 0.001 2.699", "Mo -0.013 4.459 -0.132", "Mo -3.643 2.214 -1.382", "Mo -3.645 -2.212 -1.382", "Mo 3.653 0.001 -2.665", "Mo -0.009 -2.226 -3.941", "Mo -0.009 2.229 -3.942", "Mo -1.188 -2.236 4.009", "Mo -1.187 2.240 4.008", "Mo 1.555 -2.232 4.007", "Mo 1.555 2.233 4.008"], "at_the_reference": ["Hf 0.000 0.000 0.000", "Mo 2.775 0.000 0.003", "Mo -2.775 0.000 -0.003", "Mo 0.918 0.000 -2.622", "Mo -0.918 0.000 2.622", "Mo 0.924 2.270 1.309", "Mo -0.924 -2.270 -1.309", "Mo 0.923 -2.270 1.310", "Mo -0.923 2.270 -1.310", "Mo 1.830 -2.232 -1.292", "Mo -1.830 2.232 1.292", "Mo 1.830 2.233 -1.292", "Mo -1.830 -2.233 1.292", "Mo 1.827 0.000 2.585", "Mo -1.827 0.000 -2.585", "Mo 3.635 -2.228 1.295", "Mo -3.635 2.228 -1.295", "Mo 0.000 -4.456 0.000", "Mo 3.636 2.229 1.295", "Mo -3.636 -2.229 -1.295", "Mo -3.641 0.000 2.581", "Mo 3.641 0.000 -2.581", "Mo 0.000 -2.234 -3.871", "Mo 0.000 2.234 3.871", "Mo 0.000 2.234 -3.872", "Mo 0.000 -2.234 3.872"]}, "run_times": ["r²SCAN relaxation of the perfect crystal, in the DFT code (1 atoms): 13 s on 8 vCPUs (AMD EPYC).", "r²SCAN single points of the perfect crystal, in the DFT code, in which at least one calculation stopped for want of memory (17 atoms): 650 s on 8 vCPUs (AMD EPYC).", "r²SCAN relaxations and single points along a slip, in the DFT code, 2 runs (17 atoms): 301 to 2,166 s each on 16 vCPUs (AMD EPYC).", "a search of a guest's sites and forms on the learned potential PET-MAD (102 atoms): 35 s on 16 vCPUs (AMD EPYC).", "r²SCAN runs of the wide cell without a guest, in the DFT code, 2 runs (102 atoms): 200 to 820 s each on 16 vCPUs (AMD EPYC, AMD EPYC 9755).", "r²SCAN relaxation and single point of a guest at one site, in the DFT code, 5 runs (102 atoms): 1,288 to 3,241 s each on 16 vCPUs (AMD EPYC, AMD EPYC 9755, Intel Xeon).", "PBEsol search for the perfect crystal's volume, in the DFT code (1 atoms): 5 s on 8 vCPUs (AMD EPYC).", "PBEsol single points on r²SCAN's structures, in the DFT code, 3 runs (102 atoms): 523 to 632 s each on 16 vCPUs (AMD EPYC, Intel Xeon, Intel Xeon 6975P-C).", "RPBE search for the perfect crystal's volume, in the DFT code (1 atoms): 6 s on 8 vCPUs (AMD EPYC).", "RPBE single points on r²SCAN's structures, in the DFT code, 3 runs (102 atoms): 419 to 579 s each on 16 vCPUs (AMD EPYC, Intel Xeon, Intel Xeon 6975P-C)."]}